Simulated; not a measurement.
{"material": "Fm-3m HfO₂(111) on P-3m1 Li₂CeP₂(0001)", "family": "junctions of semiconductors and insulators", "design": {"substrate": "Li2CeP2", "film": "HfO2 Fm-3m", "fit": 1}, "method": "One abrupt interface between two stoichiometric slabs in vacuum, at 0 K, with the film strained to the substrate. Indices are on the axes of each space group's standard setting. Each crystal was relaxed beforehand in r²SCAN+rVV10 in VASP. The learned potential PET-MAD ranked its faces and endings, and with D3 chose the arrangement, and but for magnetic metals and some other magnets set the film's thinning and inner displacements and each slab's far face, which DFT holds as they are. r²SCAN+rVV10 in our DFT code (PAW, 480 eV, dipole correction) relaxed up to 6 Å on each side of the interface, and the same atoms of each slab alone, for up to three pairs of endings. The values are those of the pair with the highest work of separation less the cost of its two cuts, which is the potential's less what the bare slabs gain in DFT. Band edges are those of the unstrained bulk crystals in HSE06, plus any spin–orbit shift from r²SCAN in VASP, lined up by the atoms' potentials in each slab's middle, and followed to the interface along any field there.", "check_against_measurements": {"summary": "The valence offsets were compared with published measurements on 103 pairs, whatever face was measured, and the conduction offsets on 40, many of them derived from measured gaps. They were 0.91 and 0.93 eV off (root mean square). Half of the valence offsets were within 0.38 eV, but 19 missed by over 1 eV, and the worst by 3.9 eV. Sorted afterwards, those with a face that is said to be made neutral by a partly filled plane, or with a warning of a field, did no better than predicting no change, and those with a gap of over 6 eV were about 1.2 eV off. The work and the dipole are unchecked. About a fifth of the library was added after this comparison: most of its magnets, ordered alloys and semimetals, every crystal of over 24 atoms, and those with Pr, Nd or a noble gas.", "properties": {"valence offset": {"bar": "missed, with a mean error in a change of 0.92 eV, against a bar of 0.35 and 1.76 for predicting no change", "least_change_taken_as_resolved": "0.95 eV"}, "conduction offset": {"bar": "missed, with a mean error in a change of 0.70 eV, against a bar of 0.35 and 1.42 for predicting no change", "least_change_taken_as_resolved": "0.95 eV"}}}, "known_limit": "Our DFT code often warns that a k-mesh, which is shifted off Γ, lacks the crystal's symmetry. For 107 bulk crystals with that warning, the HSE06 gaps were within 0.1 eV of VASP's. Its effect on the slabs is untested.", "warnings": ["Nothing tests how far the two crystals would react in time, or whether this interface could be grown. Other faces, endings or oxygen contents can give very different values."], "substrate": {"formula": "Li2CeP2", "space_group": "P-3m1", "lattice_lengths_A": [4.139, 4.139, 6.629], "face": "(0001)", "cells_in_the_ending": 1, "outer_planes_before_relaxing": "Li, P at 1.0 Å, Ce at 2.5 Å", "on_the_relaxed_bare_face": "each element's outermost atom lies at a depth of 0.0 Å for Li, 0.9 Å for P and 2.4 Å for Ce", "hse06_gap_eV": 1.44, "r2scan_rvv10_gap_without_spin_orbit_coupling_eV": 0.93, "spin_orbit_coupling_included": true, "bare_ionisation_energy_eV": 3.94, "bare_electron_affinity_eV": 2.51}, "film": {"formula": "HfO2", "space_group": "Fm-3m", "lattice_lengths_A": [5.038, 5.038, 5.038], "face": "(111)", "cells_in_the_ending": 1, "outer_planes_before_relaxing": "O, Hf at 0.7 Å, O at 1.5 Å, O at 2.9 Å", "on_the_relaxed_bare_face": "each element's outermost atom lies at a depth of 0.0 Å for O and 0.8 Å for Hf", "note": "The lattice lengths are the unstrained crystal's, and the bare levels the strained film's.", "hse06_gap_eV": 5.43, "r2scan_rvv10_gap_without_spin_orbit_coupling_eV": 4.29, "spin_orbit_coupling_included": true, "bare_ionisation_energy_eV": 7.82, "bare_electron_affinity_eV": 2.39}, "fit": "4 cells of HfO₂(111) on 3 of Li₂CeP₂(0001), with [1-10] along [1-100], in 44.5 Å² and 144 atoms; the film is strained by +0.6% and +0.6% in the plane and −0.6% along its normal", "values": {"valence_offset_eV": -3.51, "conduction_offset_eV": 0.48, "work_of_separation_J_per_m2": 0.58, "shortest_distance_across_A": 1.89, "interface_dipole_eV": 0.37, "alignment": "straddling (type I), with the lower conduction edge in Li₂CeP₂ and the higher valence edge in Li₂CeP₂"}, "standard_errors": {}, "definitions": {"valence_offset_eV": "The film's valence edge less the substrate's.", "conduction_offset_eV": "The film's conduction edge less the substrate's.", "work_of_separation_J_per_m2": "The energy to part the interface into two relaxed slabs, with the film still strained.", "shortest_distance_across_A": "The shortest distance between an atom of the substrate and one of the film.", "interface_dipole_eV": "How far joining raises the film's levels against the substrate's, from where a common vacuum level puts them."}, "search": ["the learned potential PET-MAD, with D3's dispersion, relaxed 32 placings, and has a work of separation of 0.84 J/m² for this one", "Li₂CeP₂ ends, before relaxing and in one cell of its face, in Li, P at 1.0 Å, Ce at 2.5 Å", "HfO₂ ends, before relaxing and in one cell of its face, in O, Hf at 0.7 Å, O at 1.5 Å, O at 2.9 Å"], "other_endings": [], "bonding": "shortest distance across 1.89 Å (O–Li, the film's atom first); contacts within 1.17 times their covalent radii and 0.7 Å of both atoms' shortest: O–Li 6.7 per nm² at 1.89–2.06 Å", "structure": {"cell_A": [[0.0, 7.169, 0.0], [-6.209, -3.585, 0.0], [0.0, 0.0, 60.48]], "symbols": "Li P Ce P Li Li P Ce P Li Li P Ce P Li Li P Ce P Li Li P Ce P Li Li P Ce P Li Li P Ce P Li Li P Ce P Li Li P Ce P Li Li P Ce P Li Li P Ce P Li Li P Ce P Li O Hf O O Hf O O Hf O O Hf O O Hf O O Hf O O Hf O O Hf O O Hf O O Hf O O Hf O O Hf O O Hf O O Hf O O Hf O O Hf O O Hf O O Hf O O Hf O O Hf O O Hf O O Hf O O Hf O O Hf O O Hf O O Hf O O Hf O O Hf O", "substrate_atoms": 60, "positions_from_the_learned_potential_A": [[-2.06, 1.2, 7.41], [-4.13, 2.4, 8.26], [-4.13, 0.01, 9.81], [-2.07, 1.2, 11.33], [-4.14, 2.39, 12.29], [-2.07, 1.19, 13.89], [-4.14, 2.39, 14.86], [-4.14, -0.0, 16.4], [-2.07, 1.19, 17.94], [-4.14, 2.39, 18.92], [-2.07, 1.19, 20.52], [-4.14, 2.39, 21.49], [-4.14, -0.0, 23.03], [-2.07, 1.19, 24.57], [-4.14, 2.39, 25.55], [-2.07, 1.19, 27.15], [-4.14, 2.39, 28.08], [-4.13, -0.0, 29.63], [-2.05, 1.19, 31.12], [-4.02, 2.39, 32.16], [-4.13, -2.38, 7.41], [-6.2, -1.19, 8.26], [-6.2, -3.58, 9.81], [-4.14, -2.39, 11.33], [-0.0, 2.39, 12.29], [-4.14, -2.39, 13.89], [-0.0, 2.39, 14.86], [0.0, 0.0, 16.4], [-4.14, -2.39, 17.94], [-0.0, 2.39, 18.92], [-4.14, -2.39, 20.52], [-0.0, 2.39, 21.49], [0.0, 0.0, 23.03], [-4.14, -2.39, 24.57], [-0.0, 2.39, 25.55], [-4.14, -2.39, 27.15], [-0.0, 2.39, 28.08], [-0.01, 0.0, 29.63], [-4.19, -2.39, 31.06], [-0.08, 2.59, 32.15], [-6.2, 1.2, 7.41], [-2.06, -1.19, 8.26], [-2.06, 3.59, 9.81], [-6.21, 1.2, 11.33], [-2.07, 5.97, 12.29], [-6.21, 1.19, 13.89], [-2.07, 5.97, 14.86], [-2.07, 3.58, 16.4], [-6.21, 1.19, 17.94], [-2.07, 5.97, 18.92], [-6.21, 1.19, 20.52], [-2.07, 5.97, 21.49], [-2.07, 3.58, 23.03], [-6.21, 1.19, 24.57], [-2.07, 5.97, 25.55], [-6.21, 1.19, 27.15], [-2.07, 5.97, 28.08], [-2.07, 3.57, 29.59], [-6.19, 1.21, 31.07], [-2.13, 5.72, 32.09], [-4.26, 3.32, 53.07], [-5.3, 1.52, 52.29], [-3.23, 1.53, 51.57], [-5.3, 1.53, 50.17], [-3.23, 1.53, 49.43], [-4.26, 3.32, 48.72], [-3.23, 1.53, 47.25], [-4.26, 3.32, 46.53], [-5.3, 1.53, 45.81], [-4.26, 3.32, 44.36], [-5.3, 1.53, 43.64], [-3.23, 1.53, 42.92], [-5.3, 1.53, 41.47], [-3.23, 1.53, 40.75], [-4.26, 3.32, 40.03], [-3.29, 1.51, 38.6], [-4.23, 3.27, 37.85], [-5.02, 1.52, 36.85], [-4.04, 3.85, 35.8], [-5.31, 1.35, 34.82], [-3.57, 1.97, 34.01], [-4.26, -0.26, 53.07], [-5.3, -2.06, 52.29], [-3.23, 5.11, 51.57], [-5.3, -2.06, 50.17], [-3.23, 5.11, 49.43], [-4.26, -0.27, 48.72], [-3.23, 5.11, 47.25], [-4.26, -0.26, 46.53], [-5.3, -2.06, 45.81], [-4.26, -0.26, 44.36], [-5.3, -2.06, 43.64], [-3.23, 5.11, 42.92], [-5.3, -2.06, 41.47], [-3.23, 5.11, 40.75], [-4.26, -0.26, 40.03], [-3.25, 5.09, 38.48], [-4.28, -0.24, 37.85], [-5.52, -1.91, 37.1], [-4.12, -0.44, 35.45], [-5.5, -2.08, 35.05], [-2.55, 5.1, 33.82], [-1.16, 5.11, 53.07], [-2.2, 3.31, 52.29], [-0.12, 3.32, 51.57], [-2.19, 3.32, 50.17], [-0.13, 3.32, 49.43], [-1.16, 5.11, 48.72], [-0.13, 3.32, 47.25], [-1.16, 5.11, 46.53], [-2.19, 3.32, 45.81], [-1.16, 5.11, 44.36], [-2.19, 3.32, 43.64], [-0.12, 3.32, 42.92], [-2.19, 3.32, 41.47], [-0.12, 3.32, 40.75], [-1.16, 5.11, 40.03], [-0.06, 3.46, 38.58], [-1.22, 5.07, 37.93], [-2.13, 3.18, 37.15], [-1.11, 5.01, 35.83], [-2.27, 3.33, 34.93], [-0.11, 3.23, 34.08], [-1.16, 1.53, 53.07], [-2.2, -0.27, 52.29], [-0.12, 6.9, 51.57], [-2.19, -0.27, 50.17], [-0.13, 6.9, 49.43], [-1.16, 1.53, 48.72], [-0.13, 6.9, 47.25], [-1.16, 1.53, 46.53], [-2.19, -0.26, 45.81], [-1.16, 1.53, 44.36], [-2.19, -0.26, 43.64], [-0.12, 6.9, 42.92], [-2.19, -0.26, 41.47], [-0.12, 6.9, 40.75], [-1.16, 1.53, 40.03], [-0.06, 6.8, 38.49], [-1.22, 1.49, 37.89], [-2.19, -0.25, 37.15], [-1.32, 1.46, 35.48], [-2.04, -0.52, 35.04], [-6.21, 3.21, 34.33]], "relaxed_positions_A": [[-2.06, 1.2, 7.41], [-4.13, 2.4, 8.26], [-4.13, 0.01, 9.81], [-2.07, 1.2, 11.33], [-4.14, 2.39, 12.29], [-2.07, 1.19, 13.89], [-4.14, 2.39, 14.86], [-4.14, 0.0, 16.4], [-2.07, 1.19, 17.94], [-4.14, 2.39, 18.92], [-2.07, 1.19, 20.52], [-4.14, 2.39, 21.49], [-4.14, 0.0, 23.03], [-2.07, 1.19, 24.57], [-4.14, 2.39, 25.55], [-2.07, 1.19, 27.15], [-4.13, 2.39, 28.13], [-4.13, -0.0, 29.67], [-2.03, 1.16, 31.25], [-4.02, 2.39, 32.15], [-4.13, -2.38, 7.41], [-6.2, -1.19, 8.26], [-6.2, -3.58, 9.81], [-4.14, -2.39, 11.33], [0.0, 2.39, 12.29], [-4.14, -2.39, 13.89], [0.0, 2.39, 14.86], [0.0, 0.0, 16.4], [-4.14, -2.39, 17.94], [0.0, 2.39, 18.92], [-4.14, -2.39, 20.52], [0.0, 2.39, 21.49], [0.0, 0.0, 23.03], [-4.14, -2.39, 24.57], [0.0, 2.39, 25.55], [-4.14, -2.39, 27.15], [-0.0, 2.4, 28.13], [0.0, -0.0, 29.66], [-4.21, -2.39, 31.19], [-0.05, 2.56, 32.13], [-6.2, 1.2, 7.41], [-2.06, -1.19, 8.26], [-2.06, 3.59, 9.81], [-6.21, 1.2, 11.33], [-2.07, 5.97, 12.29], [-6.21, 1.19, 13.89], [-2.07, 5.97, 14.86], [-2.07, 3.58, 16.4], [-6.21, 1.19, 17.94], [-2.07, 5.97, 18.92], [-6.21, 1.19, 20.52], [-2.07, 5.97, 21.49], [-2.07, 3.58, 23.03], [-6.21, 1.19, 24.57], [-2.07, 5.97, 25.55], [-6.21, 1.19, 27.15], [-2.07, 5.96, 28.13], [-2.07, 3.57, 29.65], [-6.15, 1.23, 31.21], [-2.12, 5.77, 32.06], [-4.28, 3.33, 53.01], [-5.32, 1.54, 52.23], [-3.24, 1.54, 51.51], [-5.32, 1.54, 50.11], [-3.25, 1.54, 49.37], [-4.28, 3.33, 48.66], [-3.25, 1.54, 47.19], [-4.28, 3.33, 46.47], [-5.31, 1.54, 45.75], [-4.28, 3.33, 44.3], [-5.31, 1.54, 43.58], [-3.25, 1.54, 42.86], [-5.32, 1.54, 41.41], [-3.24, 1.54, 40.69], [-4.28, 3.33, 39.97], [-3.32, 1.52, 38.56], [-4.26, 3.31, 37.74], [-5.03, 1.57, 36.76], [-4.0, 3.93, 35.75], [-5.35, 1.35, 34.71], [-3.57, 1.97, 34.04], [-4.28, -0.25, 53.01], [-5.32, -2.05, 52.23], [-3.24, 5.12, 51.51], [-5.32, -2.05, 50.11], [-3.25, 5.12, 49.37], [-4.28, -0.25, 48.66], [-3.25, 5.12, 47.19], [-4.28, -0.25, 46.47], [-5.31, -2.04, 45.75], [-4.28, -0.25, 44.3], [-5.31, -2.04, 43.58], [-3.25, 5.12, 42.86], [-5.32, -2.04, 41.41], [-3.24, 5.13, 40.69], [-4.28, -0.25, 39.97], [-3.27, 5.12, 38.45], [-4.3, -0.21, 37.73], [-5.52, -1.94, 37.08], [-4.15, -0.43, 35.44], [-5.52, -2.08, 34.99], [-2.52, 5.12, 33.78], [-1.17, 5.12, 53.01], [-2.21, 3.33, 52.23], [-0.14, 3.33, 51.51], [-2.21, 3.33, 50.11], [-0.15, 3.33, 49.37], [-1.18, 5.12, 48.66], [-0.14, 3.33, 47.19], [-1.18, 5.13, 46.47], [-2.21, 3.33, 45.75], [-1.18, 5.12, 44.3], [-2.21, 3.33, 43.58], [-0.14, 3.33, 42.86], [-2.21, 3.33, 41.41], [-0.14, 3.33, 40.69], [-1.18, 5.12, 39.97], [-0.06, 3.49, 38.52], [-1.24, 5.09, 37.85], [-2.16, 3.2, 37.14], [-1.13, 5.03, 35.8], [-2.27, 3.35, 34.84], [-0.14, 3.22, 34.08], [-1.17, 1.54, 53.01], [-2.21, -0.26, 52.23], [-0.14, 6.92, 51.51], [-2.21, -0.25, 50.11], [-0.15, 6.92, 49.37], [-1.18, 1.54, 48.66], [-0.14, 6.92, 47.19], [-1.18, 1.54, 46.47], [-2.21, -0.25, 45.75], [-1.18, 1.54, 44.3], [-2.21, -0.25, 43.58], [-0.14, 6.92, 42.86], [-2.21, -0.25, 41.41], [-0.14, 6.92, 40.69], [-1.18, 1.54, 39.97], [-0.09, 6.81, 38.47], [-1.25, 1.49, 37.79], [-2.21, -0.24, 37.1], [-1.32, 1.48, 35.51], [-2.06, -0.5, 34.96], [-6.21, 3.23, 34.34]], "largest_force_eV_per_A": 0.018}, "run_times": ["structure search with the learned potential PET-MAD and D3 (144 atoms): 321 s on 16 vCPUs (AMD EPYC).", "r²SCAN+rVV10 potentials and edges of a bulk crystal in our DFT code (5 atoms): 5 s on 16 vCPUs (AMD EPYC).", "HSE06 band edges of a bulk crystal in our DFT code (5 atoms): 21 s on 16 vCPUs (Intel Xeon).", "r²SCAN+rVV10 potentials and edges of a bulk crystal in our DFT code (3 atoms): 7 s on 16 vCPUs (Intel Xeon).", "HSE06 band edges of a bulk crystal in our DFT code (3 atoms): 8 s on 16 vCPUs (Intel Xeon).", "r²SCAN+rVV10 relaxation of a slab in our DFT code, 4 runs (60 to 144 atoms): 160 to 11,389 s each on 16 vCPUs (AMD EPYC, Intel Xeon).", "r²SCAN+rVV10 single point of a slab in our DFT code, 2 runs (60 to 144 atoms): 141 to 2,048 s each on 16 vCPUs (AMD EPYC).", "r²SCAN+rVV10 relaxation of a slab in our DFT code (84 atoms): 135 s on 16 vCPUs (AMD EPYC).", "r²SCAN+rVV10 single point of a slab in our DFT code (84 atoms): 148 s on 16 vCPUs (Intel Xeon)."]}